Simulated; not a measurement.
{"material": "P2₁ HfZrO₄(001) [ferroelectric hafnia (100)] on Fm-3m KF(100)", "family": "junctions of semiconductors and insulators", "design": {"substrate": "KF", "film": "HfZrO4 P2_1", "fit": 1}, "method": "One abrupt interface between two stoichiometric slabs in vacuum, at 0 K, with the film strained to the substrate. Indices are on the axes of each space group's standard setting. Each crystal was relaxed beforehand in r²SCAN+rVV10 in VASP. The learned potential PET-MAD ranked its faces and endings, and with D3 chose the arrangement, and but for magnetic metals and some other magnets set the film's thinning and inner displacements and each slab's far face, which DFT holds as they are. r²SCAN+rVV10 in our DFT code (PAW, 480 eV, dipole correction) relaxed up to 6 Å on each side of the interface, and the same atoms of each slab alone, for up to three pairs of endings. The values are those of the pair with the highest work of separation less the cost of its two cuts, which is the potential's less what the bare slabs gain in DFT. Band edges are those of the unstrained bulk crystals in HSE06, plus any spin–orbit shift from r²SCAN in VASP, lined up by the atoms' potentials in each slab's middle, and followed to the interface along any field there.", "check_against_measurements": {"summary": "The valence offsets were compared with published measurements on 103 pairs, whatever face was measured, and the conduction offsets on 40, many of them derived from measured gaps. They were 0.91 and 0.93 eV off (root mean square). Half of the valence offsets were within 0.38 eV, but 19 missed by over 1 eV, and the worst by 3.9 eV. Sorted afterwards, those with a face that is said to be made neutral by a partly filled plane, or with a warning of a field, did no better than predicting no change, and those with a gap of over 6 eV were about 1.2 eV off. The work and the dipole are unchecked. About a fifth of the library was added after this comparison: most of its magnets, ordered alloys and semimetals, every crystal of over 24 atoms, and those with Pr, Nd or a noble gas.", "properties": {"valence offset": {"bar": "missed, with a mean error in a change of 0.92 eV, against a bar of 0.35 and 1.76 for predicting no change", "least_change_taken_as_resolved": "0.95 eV"}, "conduction offset": {"bar": "missed, with a mean error in a change of 0.70 eV, against a bar of 0.35 and 1.42 for predicting no change", "least_change_taken_as_resolved": "0.95 eV"}}}, "known_limit": "Our DFT code often warns that a k-mesh, which is shifted off Γ, lacks the crystal's symmetry. For 107 bulk crystals with that warning, the HSE06 gaps were within 0.1 eV of VASP's. Its effect on the slabs is untested.", "warnings": ["Under this face, HfZrO₄'s ordered cell has planes with unlike shares of Hf and Zr, where a random alloy's are alike. So its bare levels and the values belong to this ordering and ending, and needn't be the alloy's.", "HfZrO₄ is a small ordered cell, which stands for a crystal whose mixed atoms are usually disordered. Its gap and band edges may differ from a random one's by a few tenths of an eV.", "Nothing tests how far the two crystals would react in time, or whether this interface could be grown. Other faces, endings or oxygen contents can give very different values."], "caution": "Some of these results are doubtful; see the notes after them.", "substrate": {"formula": "KF", "space_group": "Fm-3m", "lattice_lengths_A": [5.277, 5.277, 5.277], "face": "(100)", "cells_in_the_ending": 1, "outer_planes_before_relaxing": "KF, KF at 2.6 Å", "on_the_relaxed_bare_face": "each element's outermost atom lies at a depth of 0.0 Å for K and 0.0 Å for F", "hse06_gap_eV": 8.4, "r2scan_rvv10_gap_without_spin_orbit_coupling_eV": 6.93, "spin_orbit_coupling_included": false, "bare_ionisation_energy_eV": 7.68, "bare_electron_affinity_eV": -0.72}, "film": {"formula": "HfZrO4", "space_group": "P2_1", "lattice_lengths_A": [5.039, 5.06, 5.247], "face": "(001)", "cells_in_the_ending": 1, "outer_planes_before_relaxing": "O, O at 0.5 Å, Hf at 1.0 Å, Hf at 1.4 Å (the cut goes through a plane of O₂, and leaves it partly filled, with O)", "on_the_relaxed_bare_face": "each element's outermost atom lies at a depth of 0.0 Å for O, 0.8 Å for Hf and 3.6 Å for Zr", "note": "The lattice lengths are the unstrained crystal's, and the bare levels the strained film's.", "hse06_gap_eV": 5.72, "r2scan_rvv10_gap_without_spin_orbit_coupling_eV": 4.6, "spin_orbit_coupling_included": true, "bare_ionisation_energy_eV": 8.67, "bare_electron_affinity_eV": 2.95}, "fit": "1 cell of HfZrO₄(001) on 2 of KF(100), with [010] along [001], in 27.8 Å² and 76 atoms; the film is strained by +4.7% and +4.3% in the plane and −2.9% along its normal", "values": {"valence_offset_eV": 1.57, "conduction_offset_eV": -1.11, "work_of_separation_J_per_m2": 0.92, "shortest_distance_across_A": 2.18, "interface_dipole_eV": 2.56, "alignment": "straddling (type I), with the lower conduction edge in HfZrO₄ and the higher valence edge in HfZrO₄"}, "standard_errors": {}, "definitions": {"valence_offset_eV": "The film's valence edge less the substrate's.", "conduction_offset_eV": "The film's conduction edge less the substrate's.", "work_of_separation_J_per_m2": "The energy to part the interface into two relaxed slabs, with the film still strained.", "shortest_distance_across_A": "The shortest distance between an atom of the substrate and one of the film.", "interface_dipole_eV": "How far joining raises the film's levels against the substrate's, from where a common vacuum level puts them."}, "search": ["the learned potential PET-MAD, with D3's dispersion, relaxed 32 placings of 2 pairs of endings, and has a work of separation of 0.98 J/m² for this one", "KF ends, before relaxing and in one cell of its face, in KF, KF at 2.6 Å", "HfZrO₄ ends, before relaxing and in one cell of its face, in O, O at 0.5 Å, Hf at 1.0 Å, Hf at 1.4 Å (the cut goes through a plane of O₂, and leaves it partly filled, with O)", "HfZrO₄'s indices are on its ordered cell's axes, and its (001) is the (100) face of its parent ferroelectric hafnia", "HfZrO₄ is chiral, and the search may have laid it in either hand"], "other_endings": ["in the same DFT with HfZrO₄ ending in O, O at 0.5 Å, Zr at 1.1 Å, Zr at 1.4 Å (the cut goes through a plane of O₂, and leaves it partly filled, with O), which ranks 0.07 J/m² behind: valence offset +1.62 eV, conduction offset −1.06 eV, dipole +2.47 eV and work of separation 0.85 J/m², with a bare ionisation energy of 8.52 eV for HfZrO₄ and Zr–F nearest across (its joined cell's furthest atom, of O, moved 1.46 Å; less sure, for a rearranged joined cell and a rearranged bare slab)"], "bonding": "shortest distance across 2.18 Å (Hf–F, the film's atom first); contacts within 1.17 times their covalent radii and 0.7 Å of both atoms' shortest: Hf–F 3.6 per nm² at 2.18 Å, O–K 14.4 per nm² at 2.71–2.89 Å", "structure": {"cell_A": [[3.731, 3.731, 0.0], [-3.731, 3.731, 0.0], [0.0, 0.0, 51.2]], "symbols": "K F K F K F K F K F K F K F K F K F K F K F K F K F K F O O Zr Zr O O O O Hf Hf O O O O Zr Zr O O O O Hf Hf O O O O Zr Zr O O O O Hf Hf O O O O Zr Zr O O O O Hf Hf O O", "substrate_atoms": 28, "positions_from_the_learned_potential_A": [[0.0, 7.46, 6.64], [-1.87, 5.6, 6.66], [-1.86, 5.6, 9.29], [0.0, 0.01, 9.27], [0.0, 0.0, 11.93], [1.87, 1.87, 11.93], [1.87, 1.87, 14.57], [0.0, 0.0, 14.57], [0.0, 0.0, 17.21], [1.87, 1.87, 17.21], [-1.86, 5.59, 19.86], [0.01, 7.45, 19.88], [0.02, 7.41, 22.6], [-1.85, 5.58, 23.1], [0.0, 3.73, 6.64], [1.87, 5.6, 6.66], [-1.86, 1.87, 9.29], [0.0, 3.74, 9.27], [0.0, 3.73, 11.93], [1.87, 5.6, 11.93], [-1.87, 1.87, 14.57], [0.0, 3.73, 14.57], [0.0, 3.73, 17.21], [-1.87, 1.87, 17.21], [1.87, 5.58, 19.79], [-0.0, 3.72, 19.88], [0.03, 3.68, 22.59], [1.89, 5.51, 22.27], [0.05, 5.49, 44.56], [0.06, 1.84, 44.38], [0.04, 7.26, 43.7], [0.07, 3.63, 43.56], [1.98, 3.85, 42.82], [-1.87, 3.84, 42.82], [0.04, 6.04, 41.9], [0.08, 2.73, 41.62], [-1.92, 2.79, 40.98], [1.99, 2.83, 40.85], [2.4, 4.72, 40.2], [-1.72, 4.54, 39.9], [0.15, 6.46, 39.47], [0.69, 2.94, 39.06], [0.07, 0.88, 38.52], [-0.03, 4.71, 38.21], [2.02, 5.32, 37.67], [-1.95, 4.8, 37.16], [-0.1, 6.68, 37.0], [0.17, 3.41, 36.51], [-1.9, 2.86, 35.98], [1.96, 2.73, 35.66], [2.51, 4.81, 35.13], [-1.69, 4.54, 34.64], [0.16, 6.42, 34.47], [0.69, 2.94, 33.97], [0.07, 0.88, 33.42], [-0.03, 4.71, 33.12], [2.02, 5.32, 32.57], [-1.95, 4.8, 32.07], [-0.1, 6.68, 31.9], [0.17, 3.41, 31.41], [-1.9, 2.86, 30.88], [1.96, 2.73, 30.57], [2.51, 4.81, 30.03], [-1.72, 4.57, 29.62], [0.1, 6.4, 29.21], [0.58, 2.84, 28.87], [0.13, 0.95, 28.23], [-0.09, 4.64, 28.1], [1.94, 4.7, 27.5], [-1.84, 4.15, 27.16], [-0.06, 5.71, 26.22], [0.14, 1.99, 26.21], [-1.81, 1.83, 25.61], [-1.84, 5.45, 25.28], [1.91, 3.79, 24.77], [-1.83, 3.56, 24.58]], "relaxed_positions_A": [[0.0, 7.46, 6.64], [-1.87, 5.6, 6.66], [-1.86, 5.6, 9.29], [0.0, 0.01, 9.27], [0.0, 0.0, 11.93], [1.87, 1.87, 11.93], [1.87, 1.87, 14.57], [0.0, 0.0, 14.57], [0.0, 0.0, 17.21], [1.87, 1.87, 17.21], [-1.86, 5.59, 19.88], [0.01, 7.45, 19.87], [0.02, 7.41, 22.6], [-1.85, 5.6, 23.1], [0.0, 3.73, 6.64], [1.87, 5.6, 6.66], [-1.86, 1.87, 9.29], [0.0, 3.74, 9.27], [0.0, 3.73, 11.93], [1.87, 5.6, 11.93], [-1.87, 1.87, 14.57], [0.0, 3.73, 14.57], [0.0, 3.73, 17.21], [-1.87, 1.87, 17.21], [1.87, 5.58, 19.8], [-0.0, 3.72, 19.86], [0.03, 3.68, 22.6], [1.89, 5.52, 22.25], [0.04, 5.49, 44.55], [0.04, 1.84, 44.38], [0.02, 7.27, 43.7], [0.05, 3.63, 43.55], [1.97, 3.85, 42.81], [-1.89, 3.84, 42.81], [0.02, 6.04, 41.89], [0.07, 2.74, 41.61], [-1.93, 2.79, 40.97], [1.97, 2.83, 40.84], [2.38, 4.72, 40.2], [-1.74, 4.54, 39.89], [0.13, 6.46, 39.46], [0.67, 2.94, 39.06], [0.06, 0.88, 38.52], [-0.05, 4.71, 38.21], [2.0, 5.32, 37.67], [-1.97, 4.81, 37.16], [-0.12, 6.68, 36.99], [0.15, 3.41, 36.5], [-1.91, 2.86, 35.97], [1.94, 2.74, 35.66], [2.5, 4.81, 35.12], [-1.71, 4.55, 34.63], [0.15, 6.42, 34.47], [0.67, 2.94, 33.96], [0.06, 0.88, 33.42], [-0.04, 4.71, 33.11], [2.0, 5.32, 32.57], [-1.97, 4.8, 32.06], [-0.11, 6.68, 31.9], [0.15, 3.41, 31.41], [-1.91, 2.86, 30.87], [1.94, 2.73, 30.56], [2.5, 4.81, 30.03], [-1.73, 4.57, 29.62], [0.1, 6.41, 29.21], [0.58, 2.84, 28.87], [0.13, 0.94, 28.22], [-0.08, 4.64, 28.1], [1.93, 4.7, 27.5], [-1.84, 4.14, 27.15], [-0.06, 5.72, 26.23], [0.15, 1.99, 26.21], [-1.81, 1.84, 25.62], [-1.84, 5.46, 25.28], [1.91, 3.81, 24.78], [-1.82, 3.56, 24.57]], "largest_force_eV_per_A": 0.036}, "notes_on_the_results": {"warnings": ["In the slab of HfZrO₄, the elements' potentials have shifted from the bulk's by amounts that differ by 0.54 eV, and their mean places its edges.", "HfZrO₄'s bare levels, and so the dipole, are those of its partly filled plane, and may be far from a real surface's. So may the line-up, where the crystals hardly bond.", "The joined cell has rearranged, moving an atom of O in HfZrO₄ by 1.4 Å, and another search could end elsewhere.", "Alone, the slab of HfZrO₄ has rearranged, moving an atom of O by 1.5 Å, much as in the joined cell. Its bare levels are that slab's, and the work is measured against it."]}, "run_times": ["structure search with the learned potential PET-MAD and D3 (76 atoms): 192 s on 16 vCPUs (Intel Xeon).", "r²SCAN+rVV10 potentials and edges of a bulk crystal in our DFT code, 2 runs (2 to 12 atoms): 5 to 9 s each on 16 vCPUs (AMD EPYC).", "HSE06 band edges of a bulk crystal in our DFT code, 2 runs (2 to 12 atoms): 5 to 15 s each on 16 vCPUs (AMD EPYC, Intel Xeon).", "r²SCAN+rVV10 relaxation of a slab in our DFT code, 5 runs (28 to 76 atoms): 20 to 101 s each on 16 vCPUs (AMD EPYC, Intel Xeon).", "r²SCAN+rVV10 single point of a slab in our DFT code, 5 runs (28 to 76 atoms): 16 to 73 s each on 16 vCPUs (AMD EPYC)."]}